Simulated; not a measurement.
{"material": "F-43m BP(111)B on P6₃/mmc GaSe(0001)", "family": "junctions of semiconductors and insulators", "design": {"substrate": "GaSe P6_3/mmc", "film": "BP", "fit": 1}, "method": "One abrupt interface between two stoichiometric slabs in vacuum, at 0 K, with the film strained to the substrate. Indices are on the axes of each space group's standard setting. Each crystal was relaxed beforehand in r²SCAN+rVV10 in VASP. The learned potential PET-MAD ranked its faces and endings, and with D3 chose the arrangement, and but for magnetic metals and some other magnets set the film's thinning and inner displacements and each slab's far face, which DFT holds as they are. r²SCAN+rVV10 in our DFT code (PAW, 480 eV, dipole correction) relaxed up to 6 Å on each side of the interface, and the same atoms of each slab alone, for up to three pairs of endings. The values are those of the pair with the highest work of separation less the cost of its two cuts, which is the potential's less what the bare slabs gain in DFT. Band edges are those of the unstrained bulk crystals in HSE06, plus any spin–orbit shift from r²SCAN in VASP, lined up by the atoms' potentials in each slab's middle, and followed to the interface along any field there.", "check_against_measurements": {"summary": "The valence offsets were compared with published measurements on 103 pairs, whatever face was measured, and the conduction offsets on 40, many of them derived from measured gaps. They were 0.91 and 0.93 eV off (root mean square). Half of the valence offsets were within 0.38 eV, but 19 missed by over 1 eV, and the worst by 3.9 eV. Sorted afterwards, those with a face that is said to be made neutral by a partly filled plane, or with a warning of a field, did no better than predicting no change, and those with a gap of over 6 eV were about 1.2 eV off. The work and the dipole are unchecked. About a fifth of the library was added after this comparison: most of its magnets, ordered alloys and semimetals, every crystal of over 24 atoms, and those with Pr, Nd or a noble gas.", "properties": {"valence offset": {"bar": "missed, with a mean error in a change of 0.92 eV, against a bar of 0.35 and 1.76 for predicting no change", "least_change_taken_as_resolved": "0.95 eV"}, "conduction offset": {"bar": "missed, with a mean error in a change of 0.70 eV, against a bar of 0.35 and 1.42 for predicting no change", "least_change_taken_as_resolved": "0.95 eV"}}}, "known_limit": "Our DFT code often warns that a k-mesh, which is shifted off Γ, lacks the crystal's symmetry. For 107 bulk crystals with that warning, the HSE06 gaps were within 0.1 eV of VASP's. Its effect on the slabs is untested.", "warnings": ["Nothing tests how far the two crystals would react in time, or whether this interface could be grown. Other faces, endings or oxygen contents can give very different values."], "caution": "Some of these results are doubtful; see the notes after them.", "substrate": {"formula": "GaSe", "space_group": "P6_3/mmc", "lattice_lengths_A": [3.757, 3.757, 16.024], "face": "(0001)", "cells_in_the_ending": 1, "outer_planes_before_relaxing": "Se, Ga at 1.2 Å", "on_the_relaxed_bare_face": "each element's outermost atom lies at a depth of 0.0 Å for Se and 1.2 Å for Ga", "hse06_gap_eV": 1.79, "r2scan_rvv10_gap_without_spin_orbit_coupling_eV": 1.41, "spin_orbit_coupling_included": true, "bare_ionisation_energy_eV": 5.44, "bare_electron_affinity_eV": 3.64}, "film": {"formula": "BP", "space_group": "F-43m", "lattice_lengths_A": [4.527, 4.527, 4.527], "face": "(111)B", "cells_in_the_ending": 4, "outer_planes_before_relaxing": "P₃, B₄ at 0.7 Å, P₄ at 2.6 Å", "on_the_relaxed_bare_face": "each element's outermost atom lies at a depth of 0.0 Å for P and 0.8 Å for B", "note": "The lattice lengths are the unstrained crystal's, and the bare levels the strained film's.", "hse06_gap_eV": 1.95, "r2scan_rvv10_gap_without_spin_orbit_coupling_eV": 1.38, "spin_orbit_coupling_included": false, "bare_ionisation_energy_eV": 6.56, "bare_electron_affinity_eV": 4.61}, "fit": "4 cells of BP(111)B on 3 of GaSe(0001), with [1-10] along [1-100], in 36.7 Å² and 108 atoms; the film is strained by +1.7% and +1.7% in the plane and −0.3% along its normal", "values": {"valence_offset_eV": -0.41, "conduction_offset_eV": -0.25, "work_of_separation_J_per_m2": 0.39, "shortest_distance_across_A": 3.47, "interface_dipole_eV": 0.71, "alignment": "staggered (type II), with the lower conduction edge in BP and the higher valence edge in GaSe"}, "standard_errors": {"work_of_separation_J_per_m2": 0.08, "valence_offset_eV": 0.28, "conduction_offset_eV": 0.28, "interface_dipole_eV": 0.07, "shortest_distance_across_A": 0.34}, "definitions": {"valence_offset_eV": "The film's valence edge less the substrate's.", "conduction_offset_eV": "The film's conduction edge less the substrate's.", "work_of_separation_J_per_m2": "The energy to part the interface into two relaxed slabs, with the film still strained.", "shortest_distance_across_A": "The shortest distance between an atom of the substrate and one of the film.", "interface_dipole_eV": "How far joining raises the film's levels against the substrate's, from where a common vacuum level puts them.", "standard_errors": "Rough allowances for tied endings, a field in a slab, charge in r²SCAN's bands or a semimetal's gap on the k-mesh. They aren't statistical, and leave out the method's own error."}, "search": ["the learned potential PET-MAD, with D3's dispersion, relaxed 32 placings of 2 pairs of endings, and has a work of separation of 0.27 J/m² for this one", "GaSe ends, before relaxing and in one cell of its face, in Se, Ga at 1.2 Å", "BP(111)B is made neutral by a partly filled outer plane, and ends, before relaxing and in 4 cells of its face, in P₃, B₄ at 0.7 Å, P₄ at 2.6 Å"], "other_endings": ["in the same DFT with BP ending in B, P₄ at 2.0 Å, B₄ at 2.6 Å, which ranks 0.15 J/m² behind: valence offset +0.16 eV, conduction offset +0.31 eV, dipole +0.58 eV and work of separation 0.23 J/m², with a bare ionisation energy of 5.86 eV for BP and B–Se nearest across (its joined cell's furthest atom, of B, moved 2.19 Å; less sure, for states deep in a bare slab's gap, a rearranged joined cell and a rearranged bare slab)", "another pair of endings ties with the first, in this ranking or in the potential's alone, so its values could have come first"], "bonding": "shortest distance across 3.47 Å (P–Se, the film's atom first); contacts within 1.17 times their covalent radii and 0.7 Å of both atoms' shortest: none", "structure": {"cell_A": [[0.0, 6.508, 0.0], [-5.636, -3.254, 0.0], [0.0, 0.0, 60.48]], "symbols": "Se Ga Ga Se Se Ga Ga Se Se Ga Ga Se Se Ga Ga Se Se Ga Ga Se Se Ga Ga Se Se Ga Ga Se Se Ga Ga Se Se Ga Ga Se P B B B B P P P P B B B B P P P P B B B B P P P P B B B B P P P P B B B B P P P P B B B B P P P P B B B B P P P P B B B B P P P P B B B B P P P", "substrate_atoms": 36, "positions_from_the_learned_potential_A": [[-3.76, 2.17, 6.85], [-1.88, 1.09, 8.02], [-1.88, 1.08, 10.46], [-3.76, 2.17, 11.62], [-1.88, 1.08, 14.88], [-3.76, 2.17, 16.04], [-3.76, 2.17, 18.47], [-1.88, 1.08, 19.63], [-3.76, 2.17, 22.89], [-1.88, 1.08, 24.06], [-1.87, 1.07, 26.5], [-3.76, 2.17, 27.6], [-0.0, 2.17, 6.85], [-3.76, -2.17, 8.02], [-3.76, 4.34, 10.46], [0.0, 2.17, 11.62], [-3.76, -2.17, 14.88], [0.0, 2.17, 16.04], [0.0, 2.17, 18.47], [-3.76, -2.17, 19.63], [0.0, 2.17, 22.89], [-3.75, -2.16, 24.06], [-3.75, -2.16, 26.5], [-0.0, 2.17, 27.64], [-1.88, -1.08, 6.85], [-0.0, 4.34, 8.02], [-5.64, 1.08, 10.46], [-1.88, 5.42, 11.62], [0.0, 4.34, 14.88], [-1.88, 5.42, 16.04], [-1.88, 5.42, 18.47], [0.0, 4.34, 19.63], [-1.88, 5.42, 22.89], [-0.01, 4.34, 24.06], [-0.02, 4.33, 26.5], [-1.88, 5.42, 27.68], [-2.82, 3.76, 53.63], [-1.99, 5.21, 52.23], [-1.99, 2.31, 52.23], [-4.7, 0.51, 51.97], [-4.5, 3.76, 52.23], [-0.01, 2.13, 51.77], [-0.01, 5.39, 51.77], [-2.83, 3.76, 51.25], [-2.82, 0.51, 51.77], [-0.01, 5.39, 49.67], [-0.01, 2.13, 49.67], [-2.82, 0.5, 49.67], [-2.82, 3.76, 49.39], [-3.77, -1.1, 48.96], [-3.77, 2.11, 48.96], [-0.92, 3.76, 48.96], [-0.95, 0.5, 49.02], [-3.76, 2.13, 47.01], [-3.76, -1.12, 47.01], [-0.94, 0.5, 47.01], [-0.94, 3.76, 47.01], [-1.88, 5.39, 46.37], [-1.88, 2.13, 46.37], [-4.7, 0.5, 46.37], [-4.7, 3.76, 46.37], [-1.88, 2.13, 44.4], [-1.88, 5.39, 44.4], [-4.7, 3.76, 44.4], [-4.7, 0.5, 44.4], [-0.0, 5.39, 43.76], [-0.0, 2.13, 43.76], [-2.82, 0.5, 43.76], [-2.82, 3.76, 43.76], [-0.0, 2.13, 41.8], [-0.0, 5.39, 41.8], [-2.82, 3.76, 41.8], [-2.82, 0.5, 41.8], [-3.76, 2.13, 41.16], [-3.76, -1.12, 41.16], [-0.94, 0.5, 41.16], [-0.94, 3.76, 41.16], [-3.76, -1.12, 39.19], [-3.76, 2.13, 39.19], [-0.94, 3.76, 39.19], [-0.94, 0.5, 39.19], [-1.88, 2.13, 38.55], [-1.88, 5.39, 38.55], [-4.7, 3.76, 38.55], [-4.7, 0.5, 38.55], [-1.88, 5.39, 36.59], [-1.88, 2.13, 36.59], [-4.7, 0.5, 36.59], [-4.7, 3.76, 36.59], [-0.0, 2.13, 35.94], [-0.0, 5.39, 35.94], [-2.82, 3.76, 35.94], [-2.82, 0.5, 35.94], [-5.63, 2.13, 33.97], [-0.0, 2.13, 34.0], [-2.83, 0.51, 33.97], [-2.83, 3.75, 33.97], [-3.76, -1.12, 33.34], [-3.76, 2.13, 33.34], [-0.94, 3.76, 33.34], [-0.95, 0.5, 33.34], [-3.76, 2.13, 31.41], [-4.22, -1.12, 31.46], [-0.71, 0.9, 31.45], [-0.72, 3.37, 31.45], [-1.92, 2.14, 30.63], [-4.68, 0.54, 30.64], [-4.68, 3.73, 30.64]], "relaxed_positions_A": [[-3.76, 2.17, 6.85], [-1.88, 1.09, 8.02], [-1.88, 1.08, 10.46], [-3.76, 2.17, 11.62], [-1.88, 1.08, 14.88], [-3.76, 2.17, 16.04], [-3.76, 2.17, 18.47], [-1.88, 1.08, 19.63], [-3.76, 2.17, 22.89], [-1.88, 1.08, 24.05], [-1.87, 1.06, 26.49], [-3.76, 2.17, 27.6], [-0.0, 2.17, 6.85], [-3.76, -2.17, 8.02], [-3.76, 4.34, 10.46], [0.0, 2.17, 11.62], [-3.76, -2.17, 14.88], [0.0, 2.17, 16.04], [0.0, 2.17, 18.47], [-3.76, -2.17, 19.63], [0.0, 2.17, 22.89], [-3.76, -2.17, 24.05], [-3.75, -2.16, 26.49], [-0.0, 2.17, 27.64], [-1.88, -1.08, 6.85], [-0.0, 4.34, 8.02], [-5.64, 1.08, 10.46], [-1.88, 5.42, 11.62], [0.0, 4.34, 14.88], [-1.88, 5.42, 16.04], [-1.88, 5.42, 18.47], [0.0, 4.34, 19.63], [-1.88, 5.42, 22.89], [-0.0, 4.34, 24.05], [-0.02, 4.33, 26.49], [-1.88, 5.42, 27.67], [-2.82, 3.77, 53.56], [-1.99, 5.22, 52.17], [-1.98, 2.32, 52.17], [-4.7, 0.52, 51.9], [-4.5, 3.77, 52.17], [-0.01, 2.14, 51.7], [-0.01, 5.4, 51.7], [-2.82, 3.77, 51.19], [-2.82, 0.52, 51.7], [-0.01, 5.4, 49.6], [-0.01, 2.14, 49.6], [-2.82, 0.51, 49.6], [-2.82, 3.77, 49.33], [-3.77, -1.1, 48.9], [-3.77, 2.12, 48.9], [-0.92, 3.77, 48.9], [-0.95, 0.51, 48.95], [-3.76, 2.14, 46.94], [-3.76, -1.11, 46.94], [-0.94, 0.51, 46.94], [-0.94, 3.77, 46.94], [-1.88, 5.39, 46.3], [-1.88, 2.14, 46.3], [-4.7, 0.51, 46.3], [-4.7, 3.77, 46.3], [-1.88, 2.14, 44.34], [-1.88, 5.39, 44.34], [-4.7, 3.77, 44.34], [-4.7, 0.51, 44.34], [-0.0, 5.39, 43.69], [-0.0, 2.14, 43.69], [-2.82, 0.51, 43.69], [-2.82, 3.77, 43.69], [-0.0, 2.14, 41.73], [-0.0, 5.39, 41.73], [-2.82, 3.77, 41.73], [-2.82, 0.51, 41.73], [-3.76, 2.14, 41.09], [-3.76, -1.11, 41.09], [-0.94, 0.51, 41.09], [-0.94, 3.77, 41.09], [-3.76, -1.11, 39.12], [-3.76, 2.14, 39.12], [-0.94, 3.77, 39.12], [-0.94, 0.51, 39.12], [-1.88, 2.14, 38.48], [-1.88, 5.39, 38.48], [-4.7, 3.77, 38.48], [-4.7, 0.51, 38.48], [-1.88, 5.39, 36.52], [-1.88, 2.14, 36.52], [-4.7, 0.51, 36.52], [-4.7, 3.77, 36.52], [-0.0, 2.14, 35.88], [-0.0, 5.39, 35.88], [-2.82, 3.77, 35.88], [-2.82, 0.51, 35.88], [-5.64, 2.14, 33.9], [-0.0, 2.14, 33.93], [-2.82, 0.52, 33.9], [-2.82, 3.77, 33.9], [-3.76, -1.11, 33.26], [-3.76, 2.14, 33.28], [-0.94, 3.77, 33.26], [-0.95, 0.51, 33.26], [-3.76, 2.14, 31.36], [-4.27, -1.11, 31.37], [-0.69, 0.95, 31.38], [-0.69, 3.33, 31.38], [-1.94, 2.14, 30.56], [-4.67, 0.56, 30.56], [-4.67, 3.72, 30.56]], "largest_force_eV_per_A": 0.069}, "notes_on_the_results": {"warnings": ["Alone, the slab of BP has states deep in its gap, as a face that isn't fully reconstructed does. Its bare levels, the dipole and the work may therefore be far from a real surface's, and so may the line-up where the crystals hardly bond."]}, "run_times": ["structure search with the learned potential PET-MAD and D3 (108 atoms): 255 s on 16 vCPUs (Intel Xeon).", "r²SCAN+rVV10 potentials and edges of a bulk crystal in our DFT code, 2 runs (2 to 8 atoms): 6 to 7 s each on 16 vCPUs (Intel Xeon).", "HSE06 band edges of a bulk crystal in our DFT code, 2 runs (2 to 8 atoms): 7 s each on 16 vCPUs (AMD EPYC, Intel Xeon).", "r²SCAN+rVV10 relaxation of a slab in our DFT code, 5 runs (36 to 108 atoms): 49 to 1,151 s each on 16 vCPUs (AMD EPYC, Intel Xeon).", "r²SCAN+rVV10 single point of a slab in our DFT code, 5 runs (36 to 108 atoms): 26 to 239 s each on 16 vCPUs (Intel Xeon)."]}